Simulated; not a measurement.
{"formula": "MgTi6S12", "space_group": "C2/m", "property": "plasma frequency and Fermi velocity", "method": {"name": "r²SCAN", "program": "The DFT code and BoltzTraP2 26.3.1", "known_error": "In our tests on 28 metals, its plasma frequencies missed the measured ones by 13% in the median and were mostly too high, most of all in the magnets Fe and FeSn, at 1.7 and 2.6 times the measured."}, "notes": ["BoltzTraP2 interpolated the bands from 446 irreducible k-points. The sums over the Fermi surface are at 300 K, without spin–orbit coupling. The plasma frequency is Drude's, unscreened. All electrons are taken to have one mean free path λ, which isn't calculated. Correlations that make electrons heavier are left out."], "structure": {"cell": {"a": 13.543, "b": 10.262, "c": 5.936, "beta": 115.66}, "sites": [["Mg", "2a", 0, 0, 0], ["Ti", "4i", 0.2623, 0, 0.2565], ["Ti", "8j", 0.2476, 0.3336, 0.2562], ["S", "4i", 0.1351, 0, 0.4646], ["S", "4i", 0.3687, 0, 0.0264], ["S", "8j", 0.1309, 0.3307, 0.4663], ["S", "8j", 0.1359, 0.1651, 0.9693]], "relaxed_in": "r²SCAN", "starting_structure": "a guess, made by putting other elements into another crystal's structure, and relaxing or resizing it with learned potentials"}, "values": {"plasma_frequency_eV": 2.28, "rms_fermi_velocity_1e5_m_per_s": 2.89, "resistivity_times_mean_free_path_1e-16_ohm_m2": 29.0, "lowest_plasma_frequency_eV": 0.91, "highest_plasma_frequency_eV": 2.84, "resistivity_times_mean_free_path_along_best_axis_1e-16_ohm_m2": 19.2, "resistivity_times_mean_free_path_along_worst_axis_1e-16_ohm_m2": 144}, "ground_state": {"method": "r²SCAN", "program": "dft", "energy_above_hull_meV_per_atom": 1, "magnetic_order": "none"}, "notes_on_the_results": {"notes": ["The plasma frequency is 2.84 eV along b, 2.60 at 2° from c and 0.91 at 2° from the normal to the bc plane, with a root mean square of 2.28. On their own k-mesh, these sums have 0.47 states per eV and atom at the Fermi level.", "The resistivity times λ is 19.2 × 10⁻¹⁶ Ω m² along b, 22.5 at 2° from c and 144 at 2° from the normal to the bc plane, with a harmonic mean of 29.0.", "The remaining notes are on the crystal's structure and ground state.", "The ground state's Fermi level lies about 0.4 eV above a gap of about 0.4 eV, with 2 electrons between them for every 19 atoms."]}, "run_times": {"this_property": ["r²SCAN single point with band energies, 5 runs (19 atoms, 147 k-points): from 17 s (bands at 72 k-points) to 40 s (bands at 320 k-points) on 16 vCPUs (AMD EPYC), summing to 2.5 min.", "BoltzTraP2, band interpolation and Boltzmann transport, 3 runs (19 atoms, 6 bands): from 2 s (72 irreducible k-points) to 3 s (446 irreducible k-points) on 4 vCPUs (AMD EPYC), summing to 8 s.", "Together these used 40 vCPU-minutes."]}}